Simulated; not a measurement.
{"property": "nucleation of a metal on a surface: a small cluster, flat against heaped", "metal": "Sn", "atoms": 6, "substrate": "bare Ge(100), with buckled dimers (p(2×2))", "series": ["Sn clusters on bare Ge(100), with buckled dimers (p(2×2)), by the number of atoms", "Clusters of 6 atoms on bare Ge(100), with buckled dimers (p(2×2)), by the metal", "Clusters of 6 Sn atoms, by the substrate"], "slab": "The slab was cut from the bulk crystal, with 7 atomic layers and an H-capped back. The lowest 2 layers and their H are held. Its cell has 72 atoms. The p(2×2) buckling stands in for the real face's closely related c(4×2).", "method": "Plane-wave PAW DFT, with a dipole correction, a 2×2 k-mesh shifted off Γ and 0.03 eV of Gaussian smearing, from which the energies are extrapolated to none. r²SCAN+rVV10 (cutoff 510 eV) chose the structures. PBEsol (510 eV) and rev-vdW-DF2 (510 eV) relaxed those again wherever they give a value, with no wider search. All are on r²SCAN+rVV10's lattice. HSE06+D3(BJ) (510 eV) gives single points on r²SCAN+rVV10's structures. In the DFT code each final energy had a search for lower electronic states with collinear spins, which doesn't try every magnetic order. There is no spin–orbit, zero-point or thermal term, and no vibrations were calculated. The free atom is in each method's lowest state, which needn't be the real atom's.", "search": "The learned potentials PET-MAD-S v1.6.0 and PET-OMat-S v1.0.0 (with D3) and a third one relaxed 490 random, grown and altered starts, and any that split or came within 4.3 Å of its periodic image was dropped. r²SCAN+rVV10 at 450 eV on a 1×1 k-mesh shifted off Γ began to relax 24 of their low structures, and went on with 6, of which 3 had the full settings. A potential also chose some of the relaxations' steps, but every structure here ends on DFT's own forces (at most 0.06 eV/Å, or 0.08 in the other relaxed methods).", "definitions": "A cluster is heaped if an atom sits on top of others, or stands over 1.2 Å above one and clearly further from the slab, so an upright one counts. Any other is called flat, and can be tilted, puckered or even three-dimensional. Either may be a saddle. One under which a bond of the slab has parted counts apart, as reacted. Reactions, alloying and defects weren't searched for. But for their difference, the energies are of the lower of flat and heaped, and a positive binding is a gain.", "known_errors": "This method missed our own marks against measurements. In r²SCAN+rVV10, dimers' binding on metals had a median error of 47% (0.09 eV; always guessing the measured median gives 34%), too strong in 6 of 14, with the right sign in 10 of 11 changes over 0.1 eV. Lone atoms' binding, nearly all on metals, had a median error of 26% (0.53 eV; always guessing the measured median gives 15%), too strong in 21 of 26, with the right sign in 48 of 62 changes over 0.1 eV. Whether the flat cluster of six is the lower gave the observed wetting in 50 of 59 pairs, and wrongly said 'wets' in 9 and 'does not wet' in 0, while guessing that metals alone are wetted gets 50. No nitride, silica or passivated face was among these. A search of twice the effort from another seed, on 25 random pairs of this sort, ended over 0.1 eV lower for 8 of 129 structures and as much higher for 1 (by at most 1.2 eV, or 11% of that one's binding against free atoms). It found 6 forms that the first hadn't, and missed 3. With a denser mesh (and a metal one layer thicker) or a wider sheet, the binding per atom of 12 clusters of four against free atoms moved by at most 0.09 eV (2%). Heaped less flat moved by at most 0.11 eV (10% of its mean size), but for one case whose new search missed the lowest heap, by 2.0 eV.", "doubts": ["Some of these results are doubtful; see the notes after them."], "note": "Its flat form's atoms differ in height by 1.1 Å, so that form isn't a level layer.", "energies_eV": {"heaped less flat, for the whole cluster (positive if flat is lower)": {"r²SCAN+rVV10": 0.43, "PBEsol": 0.56, "rev-vdW-DF2": 0.45}, "binding per atom, against lone adatoms": {"r²SCAN+rVV10": 0.35, "rev-vdW-DF2": 0.29}, "binding of the last atom, against a lone adatom": {"r²SCAN+rVV10": 0.27, "rev-vdW-DF2": 0.18}, "binding per atom, against free atoms": {"r²SCAN+rVV10": 3.54, "PBEsol": 3.66, "rev-vdW-DF2": 3.38, "HSE06+D3(BJ)": 3.58}, "binding against two clusters, of 4 and 2 atoms": {"r²SCAN+rVV10": -0.1, "PBEsol": -0.09, "rev-vdW-DF2": -0.13, "HSE06+D3(BJ)": 0.14}, "binding against two clusters, of 3 and 3 atoms": {"r²SCAN+rVV10": -0.17, "PBEsol": -0.09, "rev-vdW-DF2": -0.16}}, "agreement_on_the_sign": {"heaped less flat, for the whole cluster (positive if flat is lower)": "all 4 methods agree", "binding per atom, against lone adatoms": "all 4 methods agree"}, "reacted_over_the_lowest_intact_in_r²SCAN+rVV10_eV": -0.18, "structures_in_r²SCAN+rVV10": {"surface_cell_ang": [[11.31, 0.0], [0.0, 11.31]], "flat": {"shape": "three-dimensional", "raised_atoms": 0, "distances_between_neighbours_ang": [3.08, 3.08, 3.14, 3.14, 3.18, 3.19, 3.27], "each_atom's_nearest_in_the_slab_ang": ["Ge 2.72, Ge 2.86", "Ge 2.72, Ge 2.86", "Ge 2.66, Ge 2.88", "Ge 2.90, Ge 2.90", "Ge 2.66, Ge 2.88", "Ge 2.82, Ge 2.82, Ge 2.88"], "heights_over_the_clean_slab's_highest_atom_but_H_ang": [2.07, 2.07, 2.1, 1.6, 2.1, 0.99], "largest_move_of_a_slab_atom_but_H_ang": 0.67, "bader_charge_e": 1.36, "atoms'_Hirshfeld_moments_muB": [0.0, 0.0, 0.0, 0.0, 0.0, 0.0], "moment_of_the_cell_muB": 0.0, "highest_filled_and_lowest_empty_level_on_the_mesh_from_the_vacuum_eV": [-4.58, -3.89], "binding_within_the_cluster_lifted_off_and_frozen_eV": 10.64, "binding_of_that_frozen_cluster_to_the_slab_eV": 10.61, "distance_to_its_periodic_image_ang": 4.8, "atoms_from_its_middle_ang": ["Sn -4.04 1.80 0.25", "Sn -1.80 4.04 0.25", "Sn 1.82 -4.07 0.28", "Sn 1.11 -1.11 -0.23", "Sn 4.07 -1.82 0.28", "Sn -1.16 1.16 -0.83"], "nearest_slab_atoms_ang": ["Ge 5.06 -2.37 -2.13", "Ge 2.37 -5.06 -2.13", "Ge -2.51 5.22 -2.10", "Ge -5.22 2.51 -2.10", "Ge -3.51 0.66 -2.32", "Ge -0.66 3.51 -2.32", "Ge 0.50 -3.21 -2.13", "Ge 3.21 -0.50 -2.13", "Ge -1.58 1.58 -3.65"]}, "heaped": {"shape": "three-dimensional", "raised_atoms": 1, "distances_between_neighbours_ang": [2.81, 2.89, 2.9, 2.9, 2.94, 3.0, 3.21, 3.25], "each_atom's_nearest_in_the_slab_ang": ["Ge 2.68", "Ge 4.62", "Ge 2.67", "Ge 2.68", "Ge 2.72, Ge 2.76", "Ge 2.77"], "heights_over_the_clean_slab's_highest_atom_but_H_ang": [1.77, 3.76, 1.98, 1.51, 1.62, 2.38], "largest_move_of_a_slab_atom_but_H_ang": 1.01, "bader_charge_e": 0.72, "atoms'_Hirshfeld_moments_muB": [0.0, 0.0, 0.0, 0.0, 0.0, 0.0], "moment_of_the_cell_muB": 0.0, "highest_filled_and_lowest_empty_level_on_the_mesh_from_the_vacuum_eV": [-4.68, -4.2], "binding_within_the_cluster_lifted_off_and_frozen_eV": 12.71, "binding_of_that_frozen_cluster_to_the_slab_eV": 8.11, "distance_to_its_periodic_image_ang": 6.4, "atoms_from_its_middle_ang": ["Sn 0.97 0.86 -0.40", "Sn -1.12 1.11 1.59", "Sn -1.52 -1.16 -0.19", "Sn 0.97 -2.38 -0.66", "Sn -2.60 2.48 -0.55", "Sn 3.31 -0.92 0.21"], "nearest_slab_atoms_ang": ["Ge -2.46 -0.51 -2.61", "Ge 0.37 2.20 -2.64", "Ge 1.38 -4.32 -2.47", "Ge -1.50 3.97 -2.54", "Ge -4.18 1.35 -2.51", "Ge 4.02 -1.45 -2.41"]}, "reacted": {"shape": "three-dimensional", "distances_between_neighbours_ang": [2.85, 2.89, 2.98, 3.0, 3.01], "each_atom's_nearest_in_the_slab_ang": ["Ge 2.77, Ge 2.87", "Ge 2.68, Ge 2.88", "Ge 2.67, Ge 2.70", "Ge 2.65", "Ge 2.75", "Ge 2.71"], "heights_over_the_clean_slab's_highest_atom_but_H_ang": [1.6, 1.82, 0.89, 1.17, 1.67, 1.48], "slab_bonds_parted": {"Ge–Ge": 1}, "largest_move_of_a_slab_atom_but_H_ang": 1.55, "bader_charge_e": 1.26, "atoms'_Hirshfeld_moments_muB": [0.0, 0.0, 0.0, 0.0, 0.0, 0.0], "moment_of_the_cell_muB": 0.0, "highest_filled_and_lowest_empty_level_on_the_mesh_from_the_vacuum_eV": [-4.6, -4.04], "distance_to_its_periodic_image_ang": 5.0, "atoms_from_its_middle_ang": ["Sn 3.73 0.88 0.16", "Sn -1.89 1.61 0.38", "Sn 0.06 3.66 -0.55", "Sn 1.85 -1.27 -0.27", "Sn -2.76 -3.65 0.23", "Sn -0.98 -1.23 0.04"], "nearest_slab_atoms_ang": ["Ge 2.52 -3.37 -1.75", "Ge 2.23 2.54 -1.63", "Ge -3.17 2.19 -1.91", "Ge -1.09 5.91 -1.47", "Ge -1.29 0.36 -2.14", "Ge -4.22 -2.42 -1.74", "Ge 5.22 -0.53 -1.71", "Ge 3.50 -1.54 -3.17"]}}, "states_in_HSE06+D3(BJ)": {"flat": {"moment_of_the_cell_muB": 0.0, "highest_filled_and_lowest_empty_level_on_the_mesh_from_the_vacuum_eV": [-4.63, -3.71]}, "heaped": {"moment_of_the_cell_muB": 0.0, "highest_filled_and_lowest_empty_level_on_the_mesh_from_the_vacuum_eV": [-4.74, -3.99]}, "clean slab": {"band_edges_from_the_vacuum_on_a_2x2_mesh_through_Gamma_eV": [-5.05, -4.41]}, "D3's_part_of_heaped_less_flat_which_can_jump_with_coordination_eV": 0.03}, "lone_adatom": {"binding_against_the_free_atom_eV": {"r²SCAN+rVV10": 3.19, "PBEsol": 3.29, "rev-vdW-DF2": 3.1, "HSE06+D3(BJ)": 3.21}, "in_r²SCAN+rVV10": {"each_atom's_nearest_in_the_slab_ang": ["Ge 2.68, Ge 2.77, Ge 2.83"], "heights_over_the_clean_slab's_highest_atom_but_H_ang": [0.8], "largest_move_of_a_slab_atom_but_H_ang": 0.51, "bader_charge_e": 0.43, "atoms'_Hirshfeld_moments_muB": [0.0], "moment_of_the_cell_muB": 0.0, "highest_filled_and_lowest_empty_level_on_the_mesh_from_the_vacuum_eV": [-4.84, -4.37]}}, "free_atom's_unpaired_electrons": {"r²SCAN+rVV10": 2.0, "PBEsol": 2.0, "rev-vdW-DF2": 2.0, "HSE06+D3(BJ)": 2.0}, "clean_slab_in_r²SCAN+rVV10": {"band_edges_from_the_vacuum_on_a_2x2_mesh_through_Gamma_eV": [-4.95, -4.65]}, "other_runs": "Those of the lone adatom, the clean slab and the other references are in this pair's record of two atoms, and each smaller cluster's in its own.", "notes_on_the_results": {"doubts": ["Under the heaped cluster, a slab atom over 4.5 Å away moved by 1.0 Å, so its energy may include a change of the surface itself.", "With 6 Sn a learned potential gave a lower structure that came too near its periodic image, such as an endless chain, so a larger cell may hold a lower and longer shape.", "With 6 Sn a reacted structure lies lower in r²SCAN+rVV10, so the intact ones that the energies use are only metastable.", "The program questioned the state or energy of the free atom in PBEsol (fractionally_occupied_shell) and the free atom in rev-vdW-DF2 (fractionally_occupied_shell)."]}, "run_times": ["relaxations with a learned potential, and not DFT, 5 runs (78 atoms): 1 to 22 s each on one shared H100.", "search for a cluster's structures on the learned potential PET-MAD-S v1.6.0 (78 atoms): 535 s on 8 vCPUs (AMD EPYC).", "search for a cluster's structures on the learned potential PET-OMat-S v1.0.0 (78 atoms): 395 s on 8 vCPUs (AMD EPYC).", "r²SCAN+rVV10 points of a first look at a cluster, in the DFT code, 8 runs (78 atoms): 11 to 18 s each on one H100.", "r²SCAN+rVV10 points of a first look at a cluster (first steps chosen on PET-MAD-S v1.6.0, corrected to them), in the DFT code, 10 runs (78 atoms): 18 to 32 s each on one H100.", "r²SCAN+rVV10 points of a first look at a cluster (first steps chosen on PET-OMat-S v1.0.0, corrected to them), in the DFT code, 6 runs (78 atoms): 17 to 38 s each on one H100.", "r²SCAN+rVV10 points that relax a cluster, in the DFT code, 2 runs (78 atoms): 9 to 16 s each on one H100.", "r²SCAN+rVV10 points that relax a cluster (first steps chosen on PET-MAD-S v1.6.0, corrected to them), in the DFT code, 2 runs (78 atoms): 19 to 23 s each on one H100.", "r²SCAN+rVV10 points that relax a cluster (first steps chosen on PET-OMat-S v1.0.0, corrected to them), in the DFT code, 2 runs (78 atoms): 20 to 25 s each on one H100.", "r²SCAN+rVV10 points that relax a cluster, with the search for lower states, in the DFT code (78 atoms): 28 s on one H100.", "r²SCAN+rVV10 points that relax a cluster, with the search for lower states (first steps chosen on PET-OMat-S v1.0.0, corrected to them), in the DFT code, 2 runs (78 atoms): 26 to 34 s each on one H100.", "PBEsol points that relax a cluster, with the search for lower states, in the DFT code (78 atoms): 17 s on one H100.", "rev-vdW-DF2 points that relax a cluster, with the search for lower states, in the DFT code (78 atoms): 25 s on one H100.", "HSE06+D3(BJ) single point of a cluster on its slab, with the search for lower states, in the DFT code, 2 runs (78 atoms): 47 to 49 s each on one H100.", "r²SCAN+rVV10 single points of a cluster lifted off its slab, with the search for lower states, in the DFT code, 2 runs (6 atoms): 13 to 17 s each on one H100.", "PBEsol points that relax a cluster, with the search for lower states (first steps chosen on PET-OMat-S v1.0.0, corrected to them), in the DFT code (78 atoms): 26 s on one H100.", "rev-vdW-DF2 points that relax a cluster, with the search for lower states (first steps chosen on PET-OMat-S v1.0.0, corrected to them), in the DFT code (78 atoms): 25 s on one H100."]}